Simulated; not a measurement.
{"property": "how strain changes a point defect's energies", "host": "bixbyite In2O3", "formula": "In2O3", "defect": "an interstitial F paired with an interstitial H", "symbol": "F_i–H_i", "method": "Plane-wave PAW DFT, in a supercell of 160 sites with one k-point away from Γ, Gaussian smearing of 0.01 eV and no symmetry, at 0 K and without vibrations, dispersion or spin–orbit coupling. Each charge starts from its own lowest site, structure and spin, which a search of many sites, rebonded shapes and random moves had found in r²SCAN and HSE06, without strain and with an older build. HSE06 relaxed the atoms to 0.005 eV/Å without strain, and to 0.01 at each strain of the series. DD-r²SCAN, r²SCAN and HSEsol each moved the atoms again, without strain. Each method has its own lattice and elastic constants, and its cutoff's middle is 510 eV in HSE06, 570 eV in DD-r²SCAN, 570 eV in r²SCAN and 570 eV in HSEsol. DD-r²SCAN is a dielectric-dependent global hybrid on r²SCAN, whose 23.2% of exact exchange is the inverse of r²SCAN's optical permittivity. Each relaxed cell was searched for lower electronic states, with an open shell's net spin held. A strained one starts from the unstrained structure and magnetic order, so another form may come lower under strain. Dipoles come from the stress less the perfect supercell's, averaged over the defect's own symmetry. Charged formation energies have Kumagai and Oba's correction, with r²SCAN's static permittivity and its slope in the strain. Their dipoles take the band edge's own slope, in place of the program's estimated offset.", "known_error": "Against measurements, and as a share of their mean size, HSE06 missed the volumes of 12 dopants in Si, Ge, GaAs and diamond by 20% on average, the pressure shifts of 16 levels in Si, Ge, GaAs and InP by 19%, and the traceless dipoles of 6 defects in Si and diamond by 26%, with every clear sign right. Most of those levels' shifts are largely the band's own. No other host was checked, and so no oxide or nitride.", "definitions": "Strain and stress are positive in tension. The conventional cell's a lies along x and its b in the plane of x and y, and tensors are listed as xx, yy, zz, yz, xz and xy. The elastic dipole is minus the formation energy's slope in the strain, with the atoms' chemical potentials fixed. The relaxation volume is that energy's slope in the pressure, where 1 Å³ is 6.24 meV/GPa. It's the crystal's change of volume at a fixed number of sites. An atom's listed neighbours are only its nearest, and may leave out bonds that are over about a tenth longer. A charged defect's values depend on where its electrons go, and have the Fermi level tied to the valence band's top unless they name the conduction band. Where a strain splits either edge, dipoles and slopes take its mean, while the series takes the highest valence state and the lowest conduction one. Under biaxial strain the crystal is a film on the named plane with a free face, and under uniaxial stress a bar along the named direction with free sides, both by linear elasticity. Slopes are for the printed orientation under each equivalent plane or direction. The series takes at each sign the one that lowers the energy most, as if the defect could turn. Each charge is oriented and turned by itself, so the difference of two charges' printed slopes needn't be a level's. The values hold only for the printed form and its copies under the host's symmetry. Any form on an unlike site or along an unlike bond wasn't strained, though it can lie close in energy and have slopes of the other sign.", "notes": ["All the methods share a supercell and k-point that needn't have the host's symmetry. Where an unpaired electron has nearly equal orbitals to choose from, that can pick one or turn the dipole.", "r²SCAN has no value for the charge +1, since its spin was shared out differently."], "host_crystal": {"space_group": "Ia-3", "a_b_c_Å": {"HSE06": [10.139, 10.139, 10.139], "DD-r²SCAN": [10.079, 10.079, 10.079], "r²SCAN": [10.157, 10.157, 10.157], "HSEsol": [10.058, 10.058, 10.058]}, "volume_per_atom_Å3": {"HSE06": 13.03, "DD-r²SCAN": 12.8, "r²SCAN": 13.1, "HSEsol": 12.72}, "bulk_modulus_GPa": {"HSE06": 171, "DD-r²SCAN": 186, "r²SCAN": 169, "HSEsol": 183}, "elastic_constants_in_HSE06_GPa": {"C11": 260, "C12": 127, "C44": 67}, "band_gap_eV": {"HSE06": 2.64, "DD-r²SCAN": 3.67, "r²SCAN": 1.67, "HSEsol": 2.68}, "gap_under_pressure_meV_per_GPa": {"HSE06": 37.1, "DD-r²SCAN": 35.6, "r²SCAN": 33.7, "HSEsol": 34.7}, "dipole_to_add_per_unit_charge_for_the_conduction_band_in_HSE06_eV": [6.3, 6.3, 6.3, 0.0, 0.0, 0.0]}, "states": [{"charge": 1, "net_spin_μB": 1, "structure_in_HSE06": {"point_group_within_0.04_Å": "1", "in_words": "One H lies between the sites, with 1 O at 0.98 Å. One F lies between the sites, with 2 In at 2.14 to 2.21 Å, 1 In at 2.39 Å and 3 O at 2.43 to 2.56 Å. One O has 1 H at 0.98 Å and 3 In at 2.13 to 2.25 Å, and lies 0.80 Å from a site of O, which in the perfect crystal has 4 neighbours at a mean 2.18 Å. The host's other largest moves are O by 0.37 Å. The largest moments, in μB, are 0.44 on O and 0.37 on O.", "nearest_atoms_Å": ["O -0.55 0.23 0.14", "H -1.06 0.92 -0.34", "F 1.61 -1.15 0.20", "In -1.66 0.60 1.92", "In 0.75 -2.08 1.93", "In 1.16 0.55 -1.15", "In -1.56 -1.56 -0.76", "In 3.51 -2.25 -0.74", "O 2.21 -3.39 0.91", "O 2.70 -0.75 -2.03", "O 2.55 -5.76 0.39"]}, "Bader_charges_and_volumes_in_HSE06": "H +0.61 e and 1.4 Å³; F -0.80 e and 11.3 Å³; O -1.29 e and 12.1 Å³; the perfect host's In +1.97 e and 12.1 Å³; the perfect host's O -1.32 e and 13.6 Å³", "elastic_dipole_eV": {"HSE06": [12.7, 7.5, 14.4, -3.0, -0.7, -2.0], "DD-r²SCAN": [13.5, 8.9, 15.3, -3.0, -1.1, -2.3], "HSEsol": [12.7, 7.5, 14.4, -3.1, -0.8, -1.8]}, "relaxation_volume_Å3": {"HSE06": 10.8, "DD-r²SCAN": 10.8, "HSEsol": 10.1}, "relaxation_volume_with_the_Fermi_level_at_the_conduction_band_Å3": {"HSE06": 16.7, "DD-r²SCAN": 16.5, "HSEsol": 15.6}, "slopes_of_the_formation_energy": {"meV_per_%_of_biaxial_strain": {"(0 0 1)": {"HSE06": -62, "DD-r²SCAN": -68, "HSEsol": -56}, "(0 1 0)": {"HSE06": -197, "DD-r²SCAN": -198, "HSEsol": -195}, "(1 0 0)": {"HSE06": -95, "DD-r²SCAN": -106, "HSEsol": -90}}, "meV_per_%_of_strain_under_uniaxial_stress": {"[1 1 0]": {"HSE06": 5, "DD-r²SCAN": 7, "HSEsol": 5}, "[1 -1 0]": {"HSE06": -47, "DD-r²SCAN": -54, "HSEsol": -43}, "[1 0 -1]": {"HSE06": -76, "DD-r²SCAN": -82, "HSEsol": -77}, "[1 0 1]": {"HSE06": -57, "DD-r²SCAN": -54, "HSEsol": -56}, "[0 1 -1]": {"HSE06": -71, "DD-r²SCAN": -76, "HSEsol": -71}, "[0 1 1]": {"HSE06": 7, "DD-r²SCAN": 3, "HSEsol": 10}}}}, {"charge": 0, "net_spin_μB": 0, "structure_in_HSE06": {"point_group_within_0.1_Å": "1", "in_words": "One H lies between the sites, with 1 O at 0.97 Å. One F lies between the sites, with 2 In at 2.14 to 2.15 Å, 1 In at 2.44 Å and 3 O at 2.46 to 2.53 Å. One O has 1 H at 0.97 Å, 3 In at 2.13 to 2.25 Å and 1 F at 2.50 Å, and lies 0.86 Å from a site of O, which in the perfect crystal has 4 neighbours at a mean 2.18 Å.", "nearest_atoms_Å": ["O -0.54 0.20 0.12", "H -1.07 0.87 -0.34", "F 1.61 -1.07 0.22", "In -1.60 0.54 1.93", "In 0.84 -2.14 1.91", "In 1.19 0.52 -1.16", "In -1.49 -1.64 -0.75", "In 3.51 -2.31 -0.69", "O 2.28 -3.32 0.93", "O 2.74 -0.81 -2.02"]}, "Bader_charges_and_volumes_in_HSE06": "H +0.61 e and 1.4 Å³; F -0.81 e and 11.2 Å³; O -1.29 e and 12.0 Å³", "elastic_dipole_eV": {"HSE06": [9.7, 11.4, 11.0, -3.0, -1.2, -2.7], "DD-r²SCAN": [9.9, 11.8, 11.4, -3.2, -1.4, -2.8], "r²SCAN": [9.2, 11.0, 10.7, -2.9, -1.3, -2.5], "HSEsol": [9.6, 11.4, 11.1, -3.1, -1.3, -2.6]}, "relaxation_volume_Å3": {"HSE06": 10.0, "DD-r²SCAN": 9.5, "r²SCAN": 9.8, "HSEsol": 9.4}, "slopes_of_the_formation_energy": {"meV_per_%_of_biaxial_strain": {"(0 0 1)": {"HSE06": -103, "DD-r²SCAN": -102, "r²SCAN": -96, "HSEsol": -98}, "(0 1 0)": {"HSE06": -96, "DD-r²SCAN": -94, "r²SCAN": -89, "HSEsol": -91}, "(1 0 0)": {"HSE06": -130, "DD-r²SCAN": -132, "r²SCAN": -124, "HSEsol": -128}}, "meV_per_%_of_strain_under_uniaxial_stress": {"[1 1 0]": {"HSE06": 1, "DD-r²SCAN": 1, "r²SCAN": 1, "HSEsol": 1}, "[1 -1 0]": {"HSE06": -70, "DD-r²SCAN": -72, "r²SCAN": -66, "HSEsol": -68}, "[1 0 -1]": {"HSE06": -49, "DD-r²SCAN": -51, "r²SCAN": -48, "HSEsol": -48}, "[1 0 1]": {"HSE06": -16, "DD-r²SCAN": -14, "r²SCAN": -13, "HSEsol": -14}, "[0 1 -1]": {"HSE06": -83, "DD-r²SCAN": -87, "r²SCAN": -81, "HSEsol": -84}, "[0 1 1]": {"HSE06": -4, "DD-r²SCAN": -4, "r²SCAN": -4, "HSEsol": -3}}}}], "levels": [{"transition": "(+1/0)", "above_the_valence_band_eV": {"HSE06": 0.31, "DD-r²SCAN": 0.75, "HSEsol": 0.27}, "growth_of_its_distance_from_the_valence_band_meV_per_GPa": {"HSE06": -5, "DD-r²SCAN": -8, "HSEsol": -4}, "growth_of_its_distance_from_the_conduction_band_meV_per_GPa": {"HSE06": 42, "DD-r²SCAN": 44, "HSEsol": 39}}], "agreement_of_the_methods": "Each of the defect's volumes and slopes has 3 to 4 methods. Of the 20 that aren't close to zero, they agree on every sign, and their range is a median 7% of the largest size. They agree on the order of the charges' volumes.", "series_in_HSE06": {"hydrostatic_pressure": {"volume_change_%": [-1.5, 0.0, 1.5], "pressure_GPa": [2.66, 0.0, -2.47], "band_gap_eV": [2.734, 2.637, 2.543], "charge_+1": {"change_in_formation_energy_meV": [175, 0, -172], "the_same_at_the_conduction_band_meV": [272, 0, -266], "mean_distance_from_H_to_its_1_nearest_O_Å": [0.976, 0.976, 0.976], "mean_distance_from_F_to_its_3_nearest_In_Å": [2.237, 2.247, 2.256]}, "charge_0": {"change_in_formation_energy_meV": [163, 0, -158], "mean_distance_from_H_to_its_1_nearest_O_Å": [0.974, 0.974, 0.974], "mean_distance_from_F_to_its_2_nearest_In_Å": [2.135, 2.141, 2.147]}, "(+1/0)_above_the_valence_band_eV": [0.298, 0.311, 0.325]}, "biaxial_strain_on_(0 0 1)_unless_another_is_named": {"strain_%": [-2.0, -1.0, 0.0, 1.0, 2.0], "stress_GPa": [-5.54, -2.7, 0.0, 2.56, 4.99], "volume_change_per_unit_strain": 1.02, "band_gap_eV": [2.72, 2.685, 2.637, 2.558, 2.467], "rise_of_the_valence_top_beyond_its_mean_slope_meV": [38, 15, 0, 13, 33], "charge_+1": {"plane": ["(0 0 1)", "(0 0 1)", null, "(0 1 0)", "(0 1 0)"], "change_in_formation_energy_meV": [171, 80, 0, -180, -348], "the_same_at_the_conduction_band_meV": [254, 128, 0, -260, -518], "mean_distance_from_H_to_its_1_nearest_O_Å": [0.976, 0.976, 0.976, 0.976, 0.975], "mean_distance_from_F_to_its_3_nearest_In_Å": [2.237, 2.242, 2.247, 2.256, 2.265]}, "charge_0": {"plane": ["(0 1 0)", "(0 1 0)", null, "(1 0 0)", "(1 0 0)"], "change_in_formation_energy_meV": [210, 100, 0, -124, -238], "mean_distance_from_H_to_its_1_nearest_O_Å": [0.975, 0.974, 0.974, 0.974, 0.974], "mean_distance_from_F_to_its_2_nearest_In_Å": [2.135, 2.138, 2.141, 2.156, 2.171]}, "(+1/0)_above_the_valence_band_eV": [0.349, 0.331, 0.311, 0.367, 0.421]}, "uniaxial_stress_along_[1 1 0]_unless_another_is_named": {"strain_%": [-1.0, 0.0, 1.0], "stress_GPa": [-1.81, 0.0, 1.74], "volume_change_per_unit_strain": 0.35, "band_gap_eV": [2.654, 2.637, 2.612], "rise_of_the_valence_top_beyond_its_mean_slope_meV": [5, 0, 3], "charge_+1": {"direction": ["[0 1 1]", null, "[1 0 -1]"], "change_in_formation_energy_meV": [-3, 0, -70], "the_same_at_the_conduction_band_meV": [14, 0, -96], "mean_distance_from_H_to_its_1_nearest_O_Å": [0.976, 0.976, 0.975], "mean_distance_from_F_to_its_3_nearest_In_Å": [2.25, 2.247, 2.255]}, "charge_0": {"direction": ["[1 1 0]", null, "[0 1 -1]"], "change_in_formation_energy_meV": [0, 0, -82], "mean_distance_from_H_to_its_1_nearest_O_Å": [0.974, 0.974, 0.974], "mean_distance_from_F_to_its_2_nearest_In_Å": [2.138, 2.141, 2.158]}, "(+1/0)_above_the_valence_band_eV": [0.313, 0.311, 0.3]}}, "run_times": ["HSE06 relaxation and search for lower states of the perfect supercell, in the DFT code (160 atoms): 33 s on one H200.", "HSE06 relaxation and search for lower states, in the DFT code, 2 runs (162 atoms): 42 to 54 s each on one H200.", "HSE06 relaxations and searches for lower states under strain of the perfect supercell, in the DFT code (160 atoms): 53 s on one H100.", "HSE06 relaxations and searches for lower states under strain of the perfect supercell, in the DFT code, 7 runs (160 atoms): 51 to 116 s each on one H200.", "HSE06 relaxations and searches for lower states under strain, in the DFT code, 2 runs (162 atoms): 235 to 281 s each on one H200.", "DD-r²SCAN relaxation and search for lower states of the perfect supercell, in the DFT code (160 atoms): 50 s on one H100.", "DD-r²SCAN relaxation and search for lower states, in the DFT code, 2 runs (162 atoms): 47 to 108 s each on one H200.", "r²SCAN relaxation and search for lower states of the perfect supercell, in the DFT code (160 atoms): 91 s on 16 vCPUs (AMD EPYC).", "r²SCAN relaxation and search for lower states, in the DFT code, 2 runs (162 atoms): 131 to 632 s each on 16 vCPUs (AMD EPYC).", "HSEsol relaxation and search for lower states of the perfect supercell, in the DFT code (160 atoms): 105 s on one H200.", "HSEsol relaxation and search for lower states, in the DFT code (162 atoms): 59 s on one H200.", "HSEsol relaxation and search for lower states, in the DFT code (162 atoms): 55 s on one H100."]}